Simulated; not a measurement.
{"formula": "La3Mn2Ga9", "space_group": "Immm", "property": "orbital make-up of the electronic states", "method": {"name": "r²SCAN, with Löwdin's projections of the states", "program": "our DFT code", "known_error": "In our tests on 61 crystals, our DFT code and VASP agreed within 0.05 eV on a centre and 1 point on a share nine times in ten, but another choice of orbitals often changes a share by 10 to 60% of itself, and typically moves a centre by 0.1 eV, or by 0.3 for an early metal's d and 0.7 for a metal's p."}, "notes": ["Our DFT code projects the states on free atoms' orbitals, made orthogonal by Löwdin's method, and our own script averages over energy, so counts and shares are approximate.", "A shell's centre is the mean energy of the middle 80% of its filled states, over all its element's atoms, and its marks are the means around their 10% and 90% points. Its count includes its share of the bonds, so a formally empty shell has one too.", "Energies are from the Fermi level, and states are counted down to −12 eV, or −17 for La 5d, Ga 4s and Ga 4p. A shell may have gaps between its marks, so its centre is a mean and needn't be a level. Weight in a distant band can pull a mark far out, and the centre too.", "Densities of states are of both spins, and are converged to about 5%, except beside narrow peaks and in dips. Those at the Fermi level are averaged over about 0.1 eV, so beside a steep edge they take in its tail.", "The rest of the states lies in shells that aren't named, such as most elements' outer s, or in no orbital, as between the atoms. Most metals' empty p shells aren't projected on, so their neighbours' counts and shares take in part of that weight.", "The d shell of La is wide enough to take in part of the neighbours' states, so its weight in the filled states and at the Fermi level can be too high.", "The f shell of La is empty in the free atom, so its count is mixed in from other states, and its weight in the filled states and at the Fermi level depends much on the projection.", "The remaining notes are on the crystal's structure and ground state.", "r²SCAN can give a metal moments that are too large, or that the real one lacks, and can choose the wrong order."], "structure": {"cell": {"a": 4.342, "b": 9.705, "c": 13.231}, "sites": [["La", "2a", 0, 0, 0], ["La", "4i", 0, 0, 0.3033], ["Mn", "4h", 0, 0.1935, 0.5], ["Ga", "2d", 0.5, 0, 0.5], ["Ga", "8l", 0, 0.2785, 0.1351], ["Ga", "8l", 0, 0.3624, 0.3409]], "relaxed_in": "r²SCAN", "starting_structure": "a guess, made by putting other elements into a known structure and scaling its cell"}, "values": {"filled_shells": {"La 5d": {"electrons_per_atom": 2.3, "centre_eV": -2.62, "lower_mark_eV": -7.3, "upper_mark_eV": -0.5}, "La 4f": {"electrons_per_atom": 0.2, "centre_eV": -1.78, "lower_mark_eV": -4.9, "upper_mark_eV": -0.3}, "Mn 3d": {"electrons_per_atom": 5.5, "centre_eV": -3.23, "lower_mark_eV": -4.3, "upper_mark_eV": -1.2}, "Ga 4s": {"electrons_per_atom": 1.0, "centre_eV": -6.77, "lower_mark_eV": -9.2, "upper_mark_eV": -2.7}, "Ga 4p": {"electrons_per_atom": 2.1, "centre_eV": -3.15, "lower_mark_eV": -7.5, "upper_mark_eV": -0.9}}, "states_at_the_fermi_level_per_eV_per_atom": 0.28, "mean_states_per_eV_per_atom_in_ranges_from_the_fermi_level": {"−1.5 to 0 eV": 0.43, "−0.3 to 0 eV": 0.32, "0 to 0.3 eV": 0.34, "0 to 1.5 eV": 0.61}, "shares_at_the_fermi_level_percent": {"Ga 4p": 31, "La 5d": 31, "Mn 3d": 19, "Ga 4s": 8, "La 4f": 5, "the rest": 6}, "states_at_the_fermi_level_per_eV_per_atom_of_its_element": {"La 5d": 0.41, "La 4f": 0.064, "Mn 3d": 0.38, "Ga 4s": 0.036, "Ga 4p": 0.14}}, "ground_state": {"method": "r²SCAN", "program": "our DFT code", "energy_above_hull_meV_per_atom": 52, "magnetic_order": "antiferromagnetic"}, "notes_on_the_results": {"notes": ["Within 1.5 eV of the Fermi level the density of states, per eV and atom and averaged over about 0.1 eV, is highest (0.84) at +1.20 eV. Within 1.5 eV of the Fermi level it is lowest (0.27) at +0.05 eV."]}, "run_times": {"this_property": ["Our DFT code, r²SCAN single point with density of states (28 atoms, 96 k-points, 525-point k-mesh for the density of states, spin-polarised): 5.1 min on 16 vCPUs (Intel Xeon)."]}}